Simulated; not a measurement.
{"material": "Fm-3m TaC(100) on Fm-3m GeTe(100)", "family": "metals on semiconductors and insulators", "design": {"substrate": "GeTe Fm-3m", "film": "TaC", "fit": 1}, "method": "One abrupt interface between two stoichiometric slabs in vacuum, at 0 K, with the film strained to the substrate. Indices are on the axes of each space group's standard setting. Each crystal was relaxed beforehand in r²SCAN+rVV10 in VASP. The learned potential PET-MAD ranked its faces and endings, and with D3 chose the arrangement, and but for magnetic metals and some other magnets set the film's thinning and inner displacements and each slab's far face, which DFT holds as they are. r²SCAN+rVV10 in our DFT code (PAW, 480 eV, dipole correction) relaxed up to 6 Å on each side of the interface, and the same atoms of each slab alone, for up to three pairs of endings. The values are those of the pair with the highest work of separation less the cost of its two cuts, which is the potential's less what the bare slabs gain in DFT. Band edges are those of the unstrained bulk crystals in HSE06, plus any spin–orbit shift from r²SCAN in VASP, lined up by the atoms' potentials in each slab's middle, and followed to the interface along any field there.", "check_against_measurements": {"summary": "The barriers were compared with published measurements on 249 pairs, whatever face was measured and with a pair's two barriers related by its measured gap, and were 0.45 eV off for electrons and 0.53 for holes (root mean square), with the largest misses on wide gaps. Their differences between two substrates under one metal beat predicting none, though for electrons only narrowly without the gaps of over 5 eV, but those between two metals on one substrate didn't: they were 0.44 eV off against 0.38, though 70% of those measured at 0.2 eV or more had the right sign. The works were compared with those of 62 pairs, mostly from liquid drops on ceramics or glass and then raised by 28% (the median by which the solid metals' calculated surface energies exceed their liquids' measured surface tensions), and were 0.76 J/m² too high on average, most of all on nitrides, SiC and diamond, and their differences were worse than predicting none (1.04 against 0.54 J/m²). The dipole is unchecked. Where two metals' barriers were calculated to differ by 0.65 eV or more, the measured difference was typically a third of that, so a ranking of metals is the calculation's, and may not hold in real contacts. The 25 electron barriers that were calculated at 0.6 eV or less, with 1.5 eV or more for holes, were 0.5 eV too low on average. About a fifth of the library was added after this comparison: most of its magnets, ordered alloys and semimetals, every crystal of over 24 atoms, and those with Pr, Nd or a noble gas. Eleven electron barriers with those metals, seven of them Cr's, were then 0.77 eV off, or 0.43 without Cr on BN, which was 2.2 eV too low. Three more were stopped unfinished.", "properties": {"electron barrier": {"bar": "missed, with an error in a change of substrate of 0.63 eV, against a bar of 0.40 and 1.31 for predicting no change", "least_change_taken_as_resolved": "0.65 eV"}, "hole barrier": {"bar": "missed, with an error in a change of substrate of 0.80 eV, against a bar of 0.40 and 1.71 for predicting no change", "least_change_taken_as_resolved": "0.8 eV"}}, "failed": {"a barrier's change between two metals on one substrate": "an error of 0.44 eV, against a bar of 0.40 and 0.38 for predicting no change", "work of separation": "an error in a change of 1.04 J/m², against a bar of 0.45 and 0.54 for predicting no change"}}, "warnings": ["Spin–orbit coupling may close or invert GeTe's gap, which these edges don't allow for, so they may be out by a few tenths of an eV.", "Nothing tests how far the two crystals would react in time, or whether this interface could be grown. Other faces, endings or oxygen contents can give very different values."], "caution": "Some of these results are doubtful; see the notes after them.", "substrate": {"formula": "GeTe", "space_group": "Fm-3m", "lattice_lengths_A": [5.945, 5.945, 5.945], "face": "(100)", "cells_in_the_ending": 1, "outer_planes_before_relaxing": "GeTe, GeTe at 3.0 Å", "on_the_relaxed_bare_face": "each element's outermost atom lies at a depth of 0.0 Å for Te and 0.2 Å for Ge", "hse06_gap_eV": 0.28, "r2scan_rvv10_gap_without_spin_orbit_coupling_eV": 0.12, "spin_orbit_coupling_included": true, "bare_ionisation_energy_eV": 4.32, "bare_electron_affinity_eV": 4.04}, "film": {"formula": "TaC", "space_group": "Fm-3m", "lattice_lengths_A": [4.455, 4.455, 4.455], "face": "(100)", "cells_in_the_ending": 1, "outer_planes_before_relaxing": "TaC, TaC at 2.2 Å", "on_the_relaxed_bare_face": "each element's outermost atom lies at a depth of 0.0 Å for C and 0.2 Å for Ta", "note": "The lattice lengths are the unstrained crystal's, and the bare levels the strained film's.", "bare_work_function_eV": 3.7}, "fit": "9 cells of TaC(100) on 5 of GeTe(100), with [01-1] along [01-3], in 88.3 Å² and 188 atoms; the film is strained by −0.5% and −0.5% in the plane and +0.4% along its normal", "values": {"electron_barrier_eV": 0.2, "hole_barrier_eV": 0.08, "work_of_separation_J_per_m2": 0.81, "shortest_distance_across_A": 2.09, "interface_dipole_eV": -0.54}, "standard_errors": {"electron_barrier_eV": 0.2, "hole_barrier_eV": 0.2, "interface_dipole_eV": 0.2}, "definitions": {"electron_barrier_eV": "The substrate's conduction edge less the Fermi level.", "hole_barrier_eV": "The Fermi level less the substrate's valence edge.", "work_of_separation_J_per_m2": "The energy to part the interface into two relaxed slabs, with the film still strained.", "shortest_distance_across_A": "The shortest distance between an atom of the substrate and one of the film.", "interface_dipole_eV": "How far joining raises the film's levels against the substrate's, from where a common vacuum level puts them.", "standard_errors": "Rough allowances for tied endings, a field in a slab, charge in r²SCAN's bands or a semimetal's gap on the k-mesh. They aren't statistical, and leave out the method's own error."}, "search": ["the learned potential PET-MAD, with D3's dispersion, relaxed 32 placings, and has a work of separation of 0.80 J/m² for this one", "GeTe ends, before relaxing and in one cell of its face, in GeTe, GeTe at 3.0 Å", "TaC ends, before relaxing and in one cell of its face, in TaC, TaC at 2.2 Å"], "other_endings": [], "bonding": "shortest distance across 2.09 Å (C–Ge, the film's atom first); contacts within 1.17 times their covalent radii and 0.7 Å of both atoms' shortest: C–Ge 1.1 per nm² at 2.09 Å, Ta–Te 5.7 per nm² at 3.01–3.38 Å, Ta–Ge 4.5 per nm² at 3.13–3.32 Å", "structure": {"cell_A": [[4.204, 8.407, 0.0], [-8.407, 4.204, 0.0], [0.0, 0.0, 48.0]], "symbols": "Ge Te Ge Te Ge Te Ge Te Ge Te Ge Te Ge Te Ge Te Ge Te Ge Te Ge Te Ge Te Ge Te Ge Te Ge Te Ge Te Ge Te Ge Te Ge Te Ge Te Ge Te Ge Te Ge Te Ge Te Ge Te Ge Te Ge Te Ge Te Ge Te Ge Te Ge Te Ge Te Ge Te Ge Te Ge Te Ge Te Ge Te Ge Te Ge Te Ge Te Ta C Ta C Ta C Ta C Ta C Ta C Ta C Ta C Ta C Ta C Ta C Ta C Ta C Ta C Ta C Ta C Ta C Ta C Ta C Ta C Ta C Ta C Ta C Ta C Ta C Ta C Ta C Ta C Ta C Ta C Ta C Ta C Ta C Ta C Ta C Ta C Ta C Ta C Ta C Ta C Ta C Ta C Ta C Ta C Ta C Ta C Ta C Ta C Ta C Ta C Ta C Ta C Ta C Ta C", "substrate_atoms": 80, "positions_from_the_learned_potential_A": [[-2.1, 6.47, 6.72], [-4.2, 4.08, 6.54], [-4.21, 4.3, 9.38], [-2.1, 6.2, 9.5], [-2.1, 6.31, 12.52], [-4.2, 4.2, 12.52], [-4.2, 4.2, 15.49], [-2.1, 6.31, 15.49], [-2.1, 6.31, 18.46], [-4.2, 4.2, 18.46], [-4.2, 4.2, 21.44], [-2.1, 6.31, 21.44], [-2.03, 6.17, 24.41], [-4.22, 4.32, 24.51], [-4.29, 4.09, 27.38], [-1.98, 6.38, 27.26], [-2.1, 10.68, 6.72], [-4.2, 8.29, 6.54], [-4.21, 8.5, 9.38], [-2.1, 10.41, 9.5], [-2.1, 10.51, 12.52], [-4.2, 8.41, 12.52], [-4.2, 8.41, 15.49], [-2.1, 10.51, 15.49], [-2.1, 10.51, 18.46], [-4.2, 8.41, 18.46], [-4.2, 8.41, 21.44], [-2.1, 10.51, 21.44], [-2.1, 10.37, 24.34], [-4.18, 8.44, 24.44], [-4.18, 8.17, 27.39], [-2.12, 10.54, 27.34], [-6.3, 6.47, 6.72], [-4.2, 12.49, 6.54], [-0.0, 0.09, 9.38], [-6.3, 6.2, 9.5], [-6.31, 6.31, 12.52], [0.0, 0.0, 12.52], [0.0, 0.0, 15.49], [-6.31, 6.31, 15.49], [-6.31, 6.31, 18.46], [0.0, 0.0, 18.46], [0.0, 0.0, 21.44], [-6.31, 6.31, 21.44], [-6.41, 6.2, 24.45], [-0.04, 0.08, 24.47], [-4.21, 12.41, 27.38], [-6.41, 6.33, 27.27], [2.1, 6.47, 6.72], [0.0, 4.08, 6.54], [-0.0, 4.3, 9.38], [2.1, 6.2, 9.5], [2.1, 6.31, 12.52], [0.0, 4.2, 12.52], [0.0, 4.2, 15.49], [2.1, 6.31, 15.49], [2.1, 6.31, 18.46], [0.0, 4.2, 18.46], [0.0, 4.2, 21.44], [2.1, 6.31, 21.44], [2.11, 6.1, 24.43], [0.01, 4.26, 24.34], [-0.02, 4.13, 27.84], [2.14, 6.24, 27.24], [-2.1, 2.27, 6.72], [0.0, 8.29, 6.54], [-0.0, 8.5, 9.38], [-2.1, 2.0, 9.5], [-2.1, 2.1, 12.52], [0.0, 8.41, 12.52], [0.0, 8.41, 15.49], [-2.1, 2.1, 15.49], [-2.1, 2.1, 18.46], [0.0, 8.41, 18.46], [0.0, 8.41, 21.44], [-2.1, 2.1, 21.44], [-2.11, 2.09, 24.41], [0.04, 8.5, 24.49], [0.1, 8.27, 27.37], [-2.14, 2.28, 27.29], [1.37, 7.03, 41.23], [0.67, 9.13, 41.46], [-0.74, 6.32, 39.09], [1.37, 7.02, 39.17], [1.37, 7.02, 36.92], [2.07, 4.92, 36.92], [-0.74, 6.33, 34.66], [1.36, 7.02, 34.72], [1.36, 7.02, 32.51], [-0.74, 6.32, 32.42], [-0.79, 6.36, 30.32], [1.35, 7.04, 30.22], [-1.43, 1.42, 41.23], [-2.13, 3.52, 41.46], [0.67, 9.13, 39.09], [-1.44, 1.42, 39.17], [-1.44, 1.42, 36.92], [3.47, 7.72, 36.92], [0.67, 9.13, 34.67], [-1.44, 1.42, 34.72], [-1.43, 1.42, 32.51], [0.67, 9.13, 32.44], [0.66, 9.1, 30.34], [-1.42, 1.4, 30.23], [-0.03, 4.22, 41.23], [-0.73, 6.32, 41.46], [-2.14, 3.52, 39.09], [-0.04, 4.22, 39.17], [-0.04, 4.22, 36.92], [0.66, 2.12, 36.92], [-2.14, 3.52, 34.66], [-0.04, 4.22, 34.66], [-0.04, 4.22, 32.42], [-2.13, 3.51, 32.43], [-2.16, 3.47, 30.32], [-0.03, 4.22, 29.97], [-4.24, 9.83, 41.23], [3.47, 7.73, 41.46], [2.07, 4.92, 39.09], [-4.24, 9.82, 39.17], [-4.24, 9.83, 36.92], [-3.54, 7.72, 36.92], [2.07, 4.93, 34.66], [-4.24, 9.83, 34.71], [-4.23, 9.82, 32.5], [2.06, 4.92, 32.43], [2.1, 4.98, 30.33], [-4.24, 9.84, 30.19], [-7.04, 4.22, 41.23], [0.67, 2.12, 41.46], [3.47, 7.72, 39.09], [-7.04, 4.22, 39.17], [-7.04, 4.22, 36.92], [-2.14, 10.53, 36.92], [3.47, 7.73, 34.67], [-7.04, 4.22, 34.71], [-7.04, 4.21, 32.5], [3.46, 7.72, 32.44], [3.47, 7.76, 30.35], [-7.03, 4.23, 30.18], [-5.64, 7.03, 41.23], [2.07, 4.92, 41.46], [0.67, 2.12, 39.09], [-5.64, 7.02, 39.17], [-5.64, 7.02, 36.92], [-4.94, 4.92, 36.92], [0.67, 2.12, 34.66], [-5.64, 7.02, 34.72], [-5.64, 7.04, 32.52], [0.67, 2.12, 32.43], [0.73, 2.09, 30.33], [-5.62, 7.04, 30.23], [-1.43, 8.43, 41.23], [-2.13, 10.53, 41.46], [-3.54, 7.72, 39.09], [-1.44, 8.42, 39.17], [-1.44, 8.42, 36.92], [-0.74, 6.32, 36.92], [-3.54, 7.73, 34.68], [-1.44, 8.43, 34.71], [-1.44, 8.43, 32.5], [-3.54, 7.72, 32.45], [-3.56, 7.73, 30.35], [-1.45, 8.43, 30.19], [-4.24, 2.82, 41.23], [-4.94, 4.92, 41.46], [-2.14, 10.53, 39.09], [-4.24, 2.82, 39.17], [-4.24, 2.82, 36.92], [0.66, 9.12, 36.92], [-2.14, 10.53, 34.66], [-4.24, 2.82, 34.71], [-4.24, 2.82, 32.5], [-2.14, 10.53, 32.44], [-2.14, 10.53, 30.29], [-4.24, 2.81, 30.18], [-2.83, 5.63, 41.23], [-3.53, 7.73, 41.46], [-4.94, 4.92, 39.09], [-2.84, 5.62, 39.17], [-2.84, 5.62, 36.92], [-2.14, 3.52, 36.92], [-4.94, 4.92, 34.67], [-2.84, 5.62, 34.72], [-2.83, 5.61, 32.51], [-4.94, 4.92, 32.44], [-4.91, 4.93, 30.34], [-2.85, 5.61, 30.22]], "relaxed_positions_A": [[-2.1, 6.47, 6.72], [-4.2, 4.08, 6.54], [-4.21, 4.3, 9.38], [-2.1, 6.2, 9.5], [-2.1, 6.31, 12.52], [-4.2, 4.2, 12.52], [-4.2, 4.2, 15.49], [-2.1, 6.31, 15.49], [-2.1, 6.31, 18.46], [-4.2, 4.2, 18.46], [-4.2, 4.2, 21.44], [-2.1, 6.31, 21.44], [-2.04, 6.14, 24.47], [-4.22, 4.22, 24.51], [-4.26, 3.99, 27.36], [-2.0, 6.29, 27.31], [-2.1, 10.68, 6.72], [-4.2, 8.29, 6.54], [-4.21, 8.5, 9.38], [-2.1, 10.41, 9.5], [-2.1, 10.51, 12.52], [-4.2, 8.41, 12.52], [-4.2, 8.41, 15.49], [-2.1, 10.51, 15.49], [-2.1, 10.51, 18.46], [-4.2, 8.41, 18.46], [-4.2, 8.41, 21.44], [-2.1, 10.51, 21.44], [-2.11, 10.34, 24.38], [-4.18, 8.36, 24.47], [-4.26, 8.09, 27.45], [-2.12, 10.49, 27.41], [-6.3, 6.47, 6.72], [-4.2, 12.49, 6.54], [-0.0, 0.09, 9.38], [-6.3, 6.2, 9.5], [-6.31, 6.31, 12.52], [0.0, 0.0, 12.52], [0.0, 0.0, 15.49], [-6.31, 6.31, 15.49], [-6.31, 6.31, 18.46], [0.0, 0.0, 18.46], [0.0, 0.0, 21.44], [-6.31, 6.31, 21.44], [-6.42, 6.17, 24.53], [-0.04, -0.01, 24.52], [-4.21, 12.34, 27.39], [-6.4, 6.27, 27.36], [2.1, 6.47, 6.72], [0.0, 4.08, 6.54], [-0.0, 4.3, 9.38], [2.1, 6.2, 9.5], [2.1, 6.31, 12.52], [0.0, 4.2, 12.52], [0.0, 4.2, 15.49], [2.1, 6.31, 15.49], [2.1, 6.31, 18.46], [0.0, 4.2, 18.46], [0.0, 4.2, 21.44], [2.1, 6.31, 21.44], [2.1, 6.06, 24.47], [0.01, 4.18, 24.35], [-0.04, 4.09, 27.89], [2.13, 6.16, 27.31], [-2.1, 2.27, 6.72], [0.0, 8.29, 6.54], [-0.0, 8.5, 9.38], [-2.1, 2.0, 9.5], [-2.1, 2.1, 12.52], [0.0, 8.41, 12.52], [0.0, 8.41, 15.49], [-2.1, 2.1, 15.49], [-2.1, 2.1, 18.46], [0.0, 8.41, 18.46], [0.0, 8.41, 21.44], [-2.1, 2.1, 21.44], [-2.1, 2.05, 24.51], [0.02, 8.42, 24.49], [0.07, 8.16, 27.35], [-2.15, 2.18, 27.36], [1.37, 7.01, 41.36], [0.67, 9.11, 41.59], [-0.74, 6.31, 39.22], [1.36, 7.01, 39.3], [1.36, 7.01, 37.05], [2.06, 4.91, 37.05], [-0.76, 6.3, 34.78], [1.35, 7.02, 34.84], [1.38, 6.96, 32.63], [-0.73, 6.34, 32.57], [-0.77, 6.33, 30.47], [1.35, 7.02, 30.35], [-1.44, 1.41, 41.36], [-2.14, 3.51, 41.59], [0.66, 9.11, 39.22], [-1.44, 1.4, 39.3], [-1.44, 1.4, 37.05], [3.46, 7.71, 37.05], [0.66, 9.13, 34.79], [-1.44, 1.39, 34.85], [-1.43, 1.46, 32.64], [0.66, 9.09, 32.57], [0.65, 9.1, 30.48], [-1.42, 1.39, 30.36], [-0.03, 4.21, 41.36], [-0.73, 6.31, 41.59], [-2.14, 3.51, 39.22], [-0.04, 4.21, 39.3], [-0.04, 4.21, 37.05], [0.66, 2.11, 37.05], [-2.15, 3.5, 34.78], [-0.03, 4.21, 34.81], [-0.07, 4.2, 32.62], [-2.15, 3.5, 32.57], [-2.15, 3.47, 30.47], [-0.03, 4.2, 29.97], [-4.24, 9.82, 41.36], [3.47, 7.71, 41.59], [2.06, 4.91, 39.22], [-4.24, 9.81, 39.3], [-4.24, 9.81, 37.05], [-3.54, 7.71, 37.05], [2.08, 4.92, 34.78], [-4.24, 9.81, 34.86], [-4.23, 9.82, 32.65], [2.05, 4.9, 32.57], [2.08, 4.94, 30.46], [-4.25, 9.82, 30.32], [-7.04, 4.21, 41.36], [0.67, 2.11, 41.59], [3.47, 7.71, 39.22], [-7.04, 4.21, 39.3], [-7.04, 4.21, 37.05], [-2.14, 10.51, 37.05], [3.47, 7.69, 34.79], [-7.03, 4.22, 34.85], [-7.06, 4.16, 32.64], [3.45, 7.73, 32.57], [3.47, 7.72, 30.49], [-7.03, 4.22, 30.32], [-5.64, 7.01, 41.36], [2.07, 4.91, 41.59], [0.66, 2.11, 39.22], [-5.64, 7.01, 39.3], [-5.64, 7.01, 37.05], [-4.94, 4.91, 37.05], [0.65, 2.1, 34.78], [-5.64, 7.0, 34.84], [-5.65, 7.06, 32.63], [0.69, 2.09, 32.57], [0.7, 2.08, 30.48], [-5.63, 7.02, 30.36], [-1.44, 8.41, 41.36], [-2.14, 10.51, 41.59], [-3.54, 7.71, 39.22], [-1.44, 8.41, 39.3], [-1.44, 8.41, 37.05], [-0.74, 6.31, 37.05], [-3.54, 7.73, 34.79], [-1.43, 8.41, 34.85], [-1.47, 8.43, 32.64], [-3.55, 7.68, 32.56], [-3.55, 7.72, 30.48], [-1.44, 8.4, 30.32], [-4.24, 2.81, 41.36], [-4.94, 4.91, 41.59], [-2.14, 10.51, 39.22], [-4.24, 2.81, 39.3], [-4.24, 2.81, 37.05], [0.66, 9.11, 37.05], [-2.16, 10.51, 34.78], [-4.25, 2.8, 34.85], [-4.23, 2.82, 32.64], [-2.12, 10.51, 32.57], [-2.14, 10.51, 30.42], [-4.23, 2.8, 30.32], [-2.84, 5.61, 41.36], [-3.54, 7.71, 41.59], [-4.94, 4.91, 39.22], [-2.84, 5.61, 39.3], [-2.84, 5.61, 37.05], [-2.14, 3.51, 37.05], [-4.92, 4.89, 34.79], [-2.85, 5.62, 34.85], [-2.8, 5.56, 32.63], [-4.95, 4.92, 32.57], [-4.93, 4.9, 30.49], [-2.85, 5.6, 30.36]], "largest_force_eV_per_A": 0.063}, "notes_on_the_results": {"known_limit": "Against measurements of liquid metals on crystals with a gap, this method's works of separation did worse than predicting no change. They are those of ideal, clean faces, and can be many times the measured ones, above all on diamond, SiC and nitrides. Our DFT code often warns that a k-mesh, which is shifted off Γ, lacks the crystal's symmetry. For 107 bulk crystals with that warning, the HSE06 gaps were within 0.1 eV of VASP's. Its effect on the slabs is untested. ", "warnings": ["The Fermi level has reached r²SCAN's own valence band, whose carriers hold it back, so the barriers are less sure. The edges are read just behind the relaxed atoms."]}, "run_times": ["structure search with the learned potential PET-MAD and D3 (188 atoms): 186 s on 16 vCPUs (AMD EPYC).", "r²SCAN+rVV10 potentials and edges of a bulk crystal in our DFT code (2 atoms): 3 s on 16 vCPUs (AMD EPYC).", "HSE06 band edges of a bulk crystal in our DFT code (2 atoms): 5 s on 16 vCPUs (AMD EPYC).", "r²SCAN+rVV10 relaxation of a slab in our DFT code, 3 runs (80 to 188 atoms): 141 to 2,170 s each on 16 vCPUs (Intel Xeon).", "r²SCAN+rVV10 single point of a slab in our DFT code (188 atoms): 305 s on 60 vCPUs (Intel Xeon).", "r²SCAN+rVV10 single point of a slab in our DFT code, 2 runs (80 to 108 atoms): 253 to 296 s each on 16 vCPUs (Intel Xeon)."]}